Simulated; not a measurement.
{"material": "P2₁3 ZrOS(110) on P6₃/mmc WS₂(0001)", "family": "junctions of semiconductors and insulators", "design": {"substrate": "WS2", "film": "ZrOS", "fit": 1}, "method": "One abrupt interface between two stoichiometric slabs in vacuum, at 0 K, with the film strained to the substrate. Indices are on the axes of each space group's standard setting. Each crystal was relaxed beforehand in r²SCAN+rVV10 in VASP. The learned potential PET-MAD ranked its faces and endings, and with D3 chose the arrangement, and but for magnetic metals and some other magnets set the film's thinning and inner displacements and each slab's far face, which DFT holds as they are. r²SCAN+rVV10 in our DFT code (PAW, 480 eV, dipole correction) relaxed up to 6 Å on each side of the interface, and the same atoms of each slab alone, for up to three pairs of endings. The values are those of the pair with the highest work of separation less the cost of its two cuts, which is the potential's less what the bare slabs gain in DFT. Band edges are those of the unstrained bulk crystals in HSE06, plus any spin–orbit shift from r²SCAN in VASP, lined up by the atoms' potentials in each slab's middle, and followed to the interface along any field there.", "check_against_measurements": {"summary": "The valence offsets were compared with published measurements on 103 pairs, whatever face was measured, and the conduction offsets on 40, many of them derived from measured gaps. They were 0.91 and 0.93 eV off (root mean square). Half of the valence offsets were within 0.38 eV, but 19 missed by over 1 eV, and the worst by 3.9 eV. Sorted afterwards, those with a face that is said to be made neutral by a partly filled plane, or with a warning of a field, did no better than predicting no change, and those with a gap of over 6 eV were about 1.2 eV off. The work and the dipole are unchecked. About a fifth of the library was added after this comparison: most of its magnets, ordered alloys and semimetals, every crystal of over 24 atoms, and those with Pr, Nd or a noble gas.", "properties": {"valence offset": {"bar": "missed, with a mean error in a change of 0.92 eV, against a bar of 0.35 and 1.76 for predicting no change", "least_change_taken_as_resolved": "0.95 eV"}, "conduction offset": {"bar": "missed, with a mean error in a change of 0.70 eV, against a bar of 0.35 and 1.42 for predicting no change", "least_change_taken_as_resolved": "0.95 eV"}}}, "warnings": ["Nothing tests how far the two crystals would react in time, or whether this interface could be grown. Other faces, endings or oxygen contents can give very different values."], "substrate": {"formula": "WS2", "space_group": "P6_3/mmc", "lattice_lengths_A": [3.167, 3.167, 12.419], "face": "(0001)", "cells_in_the_ending": 1, "outer_planes_before_relaxing": "S, W at 1.6 Å", "on_the_relaxed_bare_face": "each element's outermost atom lies at a depth of 0.0 Å for S and 1.6 Å for W", "hse06_gap_eV": 1.5, "r2scan_rvv10_gap_without_spin_orbit_coupling_eV": 1.11, "spin_orbit_coupling_included": true, "bare_ionisation_energy_eV": 5.46, "bare_electron_affinity_eV": 3.95}, "film": {"formula": "ZrOS", "space_group": "P2_13", "lattice_lengths_A": [5.708, 5.708, 5.708], "face": "(110)", "cells_in_the_ending": 1, "outer_planes_before_relaxing": "S, ZrOS at 0.7 Å, ZrO at 1.3 Å, ZrO at 2.0 Å", "on_the_relaxed_bare_face": "each element's outermost atom lies at a depth of 0.0 Å for S, 0.8 Å for O and 0.9 Å for Zr", "note": "The lattice lengths are the unstrained crystal's, and the bare levels the strained film's.", "hse06_gap_eV": 3.48, "r2scan_rvv10_gap_without_spin_orbit_coupling_eV": 2.82, "spin_orbit_coupling_included": true, "bare_ionisation_energy_eV": 7.33, "bare_electron_affinity_eV": 3.85}, "fit": "2 cells of ZrOS(110) on 10 of WS₂(0001), with [001] along [1-100], in 86.9 Å² and 240 atoms; the film is strained by −1.9% and −3.9% in the plane and +3.1% along its normal", "values": {"valence_offset_eV": -1.52, "conduction_offset_eV": 0.46, "work_of_separation_J_per_m2": 0.27, "shortest_distance_across_A": 3.12, "interface_dipole_eV": 0.36, "alignment": "straddling (type I), with the lower conduction edge in WS₂ and the higher valence edge in WS₂"}, "standard_errors": {}, "definitions": {"valence_offset_eV": "The film's valence edge less the substrate's.", "conduction_offset_eV": "The film's conduction edge less the substrate's.", "work_of_separation_J_per_m2": "The energy to part the interface into two relaxed slabs, with the film still strained.", "shortest_distance_across_A": "The shortest distance between an atom of the substrate and one of the film.", "interface_dipole_eV": "How far joining raises the film's levels against the substrate's, from where a common vacuum level puts them."}, "search": ["the learned potential PET-MAD, with D3's dispersion, relaxed 32 placings, and has a work of separation of 0.33 J/m² for this one", "WS₂ ends, before relaxing and in one cell of its face, in S, W at 1.6 Å", "ZrOS ends, before relaxing and in one cell of its face, in S, ZrOS at 0.7 Å, ZrO at 1.3 Å, ZrO at 2.0 Å", "ZrOS is chiral, and the search may have laid it in either hand"], "other_endings": [], "bonding": "shortest distance across 3.12 Å (S–S, the film's atom first); contacts within 1.17 times their covalent radii and 0.7 Å of both atoms' shortest: none", "structure": {"cell_A": [[0.0, 5.486, 0.0], [-15.837, 0.0, 0.0], [0.0, 0.0, 57.6]], "symbols": "S W S S W S S W S S W S S W S S W S S W S S W S S W S S W S S W S S W S S W S S W S S W S S W S S W S S W S S W S S W S S W S S W S S W S S W S S W S S W S S W S S W S S W S S W S S W S S W S S W S S W S S W S S W S S W S S W S S W S S W S S Zr O S Zr O O Zr Zr O S S S Zr O S Zr O O Zr Zr O S S S Zr O S Zr O O Zr Zr O S S S Zr O S Zr O O Zr Zr O S S S Zr O S Zr O O Zr Zr O S S S Zr O S Zr O O Zr Zr O S S S Zr O S Zr O O Zr Zr O S S S Zr O S Zr O O Zr Zr O S S S Zr O S Zr O O Zr Zr O S S S Zr O S Zr O O Zr Zr O S S", "substrate_atoms": 120, "positions_from_the_learned_potential_A": [[-11.08, 0.91, 6.51], [-12.67, 1.83, 8.07], [-11.09, 0.91, 9.63], [-12.67, 1.83, 12.68], [-11.09, 0.91, 14.25], [-12.67, 1.83, 15.81], [-11.09, 0.91, 18.89], [-12.67, 1.83, 20.46], [-11.09, 0.91, 22.02], [-12.68, 1.83, 25.07], [-11.09, 0.93, 26.64], [-12.67, 1.85, 28.19], [-12.67, 3.66, 6.51], [-14.25, 4.57, 8.07], [-12.67, 3.66, 9.63], [-14.25, 4.57, 12.68], [-12.67, 3.66, 14.25], [-14.25, 4.57, 15.81], [-12.67, 3.66, 18.89], [-14.25, 4.57, 20.46], [-12.67, 3.66, 22.02], [-14.27, 4.58, 25.06], [-12.68, 3.67, 26.61], [-14.26, 4.56, 28.18], [-7.92, 0.91, 6.51], [-9.5, 1.83, 8.07], [-7.92, 0.91, 9.63], [-9.5, 1.83, 12.68], [-7.92, 0.91, 14.25], [-9.5, 1.83, 15.81], [-7.92, 0.91, 18.89], [-9.5, 1.83, 20.46], [-7.92, 0.91, 22.02], [-9.51, 1.85, 25.08], [-7.93, 0.94, 26.64], [-9.5, 1.86, 28.22], [-9.5, 3.66, 6.51], [-11.09, 4.57, 8.07], [-9.5, 3.66, 9.63], [-11.09, 4.57, 12.68], [-9.5, 3.66, 14.25], [-11.09, 4.57, 15.81], [-9.5, 3.66, 18.89], [-11.09, 4.57, 20.46], [-9.5, 3.66, 22.02], [-11.09, 4.59, 25.06], [-9.51, 3.68, 26.64], [-11.11, 4.58, 28.18], [-4.75, 0.91, 6.51], [-6.34, 1.83, 8.07], [-4.75, 0.91, 9.63], [-6.33, 1.83, 12.68], [-4.75, 0.91, 14.25], [-6.33, 1.83, 15.81], [-4.75, 0.91, 18.89], [-6.33, 1.83, 20.46], [-4.75, 0.91, 22.02], [-6.34, 1.85, 25.07], [-4.76, 0.94, 26.64], [-6.34, 1.88, 28.17], [-6.33, 3.66, 6.51], [-7.92, 4.57, 8.07], [-6.33, 3.66, 9.63], [-7.92, 4.57, 12.68], [-6.33, 3.66, 14.25], [-7.92, 4.57, 15.81], [-6.33, 3.66, 18.89], [-7.92, 4.57, 20.46], [-6.33, 3.66, 22.02], [-7.93, 4.6, 25.07], [-6.34, 3.7, 26.62], [-7.92, 4.6, 28.2], [-1.58, 0.91, 6.51], [-3.17, 1.83, 8.07], [-1.58, 0.91, 9.63], [-3.17, 1.83, 12.68], [-1.58, 0.91, 14.25], [-3.17, 1.83, 15.81], [-1.58, 0.91, 18.89], [-3.17, 1.83, 20.46], [-1.58, 0.91, 22.02], [-3.17, 1.84, 25.08], [-1.6, 0.92, 26.65], [-3.18, 1.85, 28.21], [-3.17, 3.66, 6.51], [-4.75, 4.57, 8.07], [-3.17, 3.66, 9.63], [-4.75, 4.57, 12.68], [-3.17, 3.66, 14.25], [-4.75, 4.57, 15.81], [-3.17, 3.66, 18.89], [-4.75, 4.57, 20.46], [-3.17, 3.66, 22.02], [-4.75, 4.6, 25.06], [-3.18, 3.67, 26.63], [-4.75, 4.59, 28.19], [-14.25, 0.91, 6.51], [-0.0, 1.83, 8.07], [-14.25, 0.91, 9.63], [-0.0, 1.83, 12.68], [-14.25, 0.91, 14.25], [-0.0, 1.83, 15.81], [-14.25, 0.91, 18.89], [-0.0, 1.83, 20.46], [-14.25, 0.91, 22.02], [-0.01, 1.83, 25.07], [-14.26, 0.92, 26.64], [-0.01, 1.84, 28.21], [-15.84, 3.66, 6.51], [-1.58, 4.57, 8.07], [-15.84, 3.66, 9.63], [-1.58, 4.57, 12.68], [-0.0, 3.66, 14.25], [-1.58, 4.57, 15.81], [-0.0, 3.66, 18.89], [-1.58, 4.57, 20.46], [-0.0, 3.66, 22.02], [-1.59, 4.59, 25.07], [-0.01, 3.66, 26.62], [-1.58, 4.57, 28.19], [-3.56, 3.38, 51.09], [-9.2, 3.76, 50.16], [-4.68, 0.6, 50.28], [-7.16, 2.7, 50.96], [-5.79, 4.57, 49.77], [-7.81, 5.27, 49.69], [-1.74, 2.16, 49.07], [-3.82, 1.77, 48.98], [-8.3, 0.97, 48.11], [-5.08, 3.29, 48.34], [-2.49, 5.01, 48.17], [-5.8, 0.5, 47.55], [-7.79, 3.25, 46.89], [-5.24, 3.7, 46.26], [-8.52, 0.52, 46.11], [-3.15, 2.26, 46.22], [-9.81, 4.5, 45.57], [-3.88, 4.98, 45.37], [-5.79, 2.24, 44.87], [-7.79, 1.76, 44.67], [-4.4, 0.98, 44.02], [-9.05, 3.27, 44.09], [-6.5, 5.0, 44.05], [-9.79, 0.48, 43.4], [-3.85, 3.23, 42.67], [-9.23, 3.72, 42.06], [-4.59, 0.53, 41.98], [-7.13, 2.26, 42.02], [-5.85, 4.5, 41.41], [-7.84, 4.98, 41.21], [-9.75, 2.24, 40.71], [-3.83, 1.76, 40.51], [-8.36, 0.98, 39.86], [-5.09, 3.27, 39.93], [-2.54, 5.0, 39.89], [-5.83, 0.48, 39.24], [-7.81, 3.23, 38.51], [-5.27, 3.72, 37.89], [-8.55, 0.53, 37.82], [-3.17, 2.26, 37.86], [-9.81, 4.5, 37.24], [-3.88, 4.98, 37.05], [-5.79, 2.24, 36.55], [-7.78, 1.76, 36.37], [-4.42, 0.97, 35.69], [-9.06, 3.27, 35.79], [-6.51, 5.0, 35.73], [-9.79, 0.52, 35.05], [-3.84, 3.24, 34.38], [-9.28, 3.74, 33.78], [-4.59, 0.54, 33.64], [-7.18, 2.26, 33.75], [-5.8, 4.47, 32.98], [-7.86, 4.91, 32.89], [-9.75, 2.49, 32.21], [-3.85, 1.79, 32.2], [-8.34, 1.01, 31.78], [-4.98, 3.28, 31.65], [-2.48, 5.3, 31.24], [-6.02, 0.55, 30.91], [-11.47, 3.38, 51.09], [-1.28, 3.76, 50.16], [-12.6, 0.6, 50.28], [-15.08, 2.7, 50.96], [-13.71, 4.57, 49.77], [-15.73, 5.27, 49.69], [-9.65, 2.16, 49.07], [-11.74, 1.77, 48.98], [-0.39, 0.97, 48.11], [-12.99, 3.29, 48.34], [-10.41, 5.01, 48.17], [-13.72, 0.5, 47.55], [-15.71, 3.25, 46.89], [-13.16, 3.7, 46.26], [-0.6, 0.52, 46.11], [-11.07, 2.26, 46.22], [-1.89, 4.5, 45.57], [-11.8, 4.98, 45.37], [-13.71, 2.24, 44.87], [-15.71, 1.76, 44.67], [-12.32, 0.98, 44.02], [-1.13, 3.27, 44.09], [-14.42, 5.0, 44.05], [-1.87, 0.48, 43.4], [-11.77, 3.23, 42.67], [-1.31, 3.72, 42.06], [-12.51, 0.53, 41.98], [-15.05, 2.26, 42.02], [-13.77, 4.5, 41.41], [-15.76, 4.98, 41.21], [-1.84, 2.24, 40.71], [-11.75, 1.76, 40.51], [-0.45, 0.98, 39.86], [-13.01, 3.27, 39.93], [-10.46, 5.0, 39.89], [-13.75, 0.48, 39.24], [-15.73, 3.23, 38.51], [-13.19, 3.72, 37.89], [-0.63, 0.53, 37.82], [-11.09, 2.26, 37.86], [-1.89, 4.5, 37.24], [-11.8, 4.98, 37.05], [-13.71, 2.24, 36.55], [-15.7, 1.76, 36.37], [-12.34, 0.97, 35.7], [-1.14, 3.27, 35.79], [-14.43, 5.0, 35.72], [-1.88, 0.52, 35.04], [-11.77, 3.24, 34.39], [-1.36, 3.75, 33.77], [-12.51, 0.54, 33.65], [-15.1, 2.26, 33.75], [-13.73, 4.49, 32.99], [-15.79, 4.92, 32.87], [-1.82, 2.5, 32.2], [-11.77, 1.81, 32.22], [-0.41, 1.03, 31.76], [-12.89, 3.31, 31.66], [-10.39, 5.28, 31.28], [-13.91, 0.61, 30.94]], "relaxed_positions_A": [[-11.08, 0.91, 6.51], [-12.67, 1.83, 8.07], [-11.09, 0.91, 9.63], [-12.67, 1.83, 12.68], [-11.09, 0.91, 14.25], [-12.67, 1.83, 15.81], [-11.09, 0.91, 18.89], [-12.67, 1.83, 20.46], [-11.09, 0.91, 22.02], [-12.68, 1.82, 25.07], [-11.09, 0.91, 26.64], [-12.66, 1.84, 28.19], [-12.67, 3.66, 6.51], [-14.25, 4.57, 8.07], [-12.67, 3.66, 9.63], [-14.25, 4.57, 12.68], [-12.67, 3.66, 14.25], [-14.25, 4.57, 15.81], [-12.67, 3.66, 18.89], [-14.25, 4.57, 20.46], [-12.67, 3.66, 22.02], [-14.26, 4.58, 25.06], [-12.67, 3.66, 26.62], [-14.25, 4.55, 28.19], [-7.92, 0.91, 6.51], [-9.5, 1.83, 8.07], [-7.92, 0.91, 9.63], [-9.5, 1.83, 12.68], [-7.92, 0.91, 14.25], [-9.5, 1.83, 15.81], [-7.92, 0.91, 18.89], [-9.5, 1.83, 20.46], [-7.92, 0.91, 22.02], [-9.51, 1.84, 25.08], [-7.92, 0.93, 26.63], [-9.5, 1.84, 28.21], [-9.5, 3.66, 6.51], [-11.09, 4.57, 8.07], [-9.5, 3.66, 9.63], [-11.09, 4.57, 12.68], [-9.5, 3.66, 14.25], [-11.09, 4.57, 15.81], [-9.5, 3.66, 18.89], [-11.09, 4.57, 20.46], [-9.5, 3.66, 22.02], [-11.09, 4.58, 25.06], [-9.51, 3.67, 26.63], [-11.1, 4.57, 28.19], [-4.75, 0.91, 6.51], [-6.34, 1.83, 8.07], [-4.75, 0.91, 9.63], [-6.33, 1.83, 12.68], [-4.75, 0.91, 14.25], [-6.33, 1.83, 15.81], [-4.75, 0.91, 18.89], [-6.33, 1.83, 20.46], [-4.75, 0.91, 22.02], [-6.34, 1.84, 25.06], [-4.75, 0.92, 26.63], [-6.34, 1.87, 28.17], [-6.33, 3.66, 6.51], [-7.92, 4.57, 8.07], [-6.33, 3.66, 9.63], [-7.92, 4.57, 12.68], [-6.33, 3.66, 14.25], [-7.92, 4.57, 15.81], [-6.33, 3.66, 18.89], [-7.92, 4.57, 20.46], [-6.33, 3.66, 22.02], [-7.93, 4.59, 25.06], [-6.34, 3.68, 26.61], [-7.92, 4.58, 28.19], [-1.58, 0.91, 6.51], [-3.17, 1.83, 8.07], [-1.58, 0.91, 9.63], [-3.17, 1.83, 12.68], [-1.58, 0.91, 14.25], [-3.17, 1.83, 15.81], [-1.58, 0.91, 18.89], [-3.17, 1.83, 20.46], [-1.58, 0.91, 22.02], [-3.17, 1.83, 25.07], [-1.59, 0.91, 26.64], [-3.18, 1.84, 28.21], [-3.17, 3.66, 6.51], [-4.75, 4.57, 8.07], [-3.17, 3.66, 9.63], [-4.75, 4.57, 12.68], [-3.17, 3.66, 14.25], [-4.75, 4.57, 15.81], [-3.17, 3.66, 18.89], [-4.75, 4.57, 20.46], [-3.17, 3.66, 22.02], [-4.75, 4.59, 25.06], [-3.17, 3.66, 26.63], [-4.75, 4.58, 28.19], [-14.25, 0.91, 6.51], [-0.0, 1.83, 8.07], [-14.25, 0.91, 9.63], [0.0, 1.83, 12.68], [-14.25, 0.91, 14.25], [0.0, 1.83, 15.81], [-14.25, 0.91, 18.89], [0.0, 1.83, 20.46], [-14.25, 0.91, 22.02], [-0.0, 1.82, 25.08], [-14.25, 0.91, 26.65], [-0.01, 1.83, 28.21], [-15.84, 3.66, 6.51], [-1.58, 4.57, 8.07], [-15.84, 3.66, 9.63], [-1.58, 4.57, 12.68], [0.0, 3.66, 14.25], [-1.58, 4.57, 15.81], [0.0, 3.66, 18.89], [-1.58, 4.57, 20.46], [0.0, 3.66, 22.02], [-1.58, 4.58, 25.07], [-0.0, 3.65, 26.62], [-1.58, 4.56, 28.18], [-3.56, 3.41, 51.16], [-9.2, 3.79, 50.23], [-4.68, 0.63, 50.35], [-7.16, 2.73, 51.03], [-5.79, 4.6, 49.84], [-7.81, 5.3, 49.76], [-1.73, 2.19, 49.14], [-3.82, 1.8, 49.05], [-8.3, 1.0, 48.18], [-5.08, 3.32, 48.41], [-2.49, 5.04, 48.23], [-5.8, 0.53, 47.61], [-7.79, 3.28, 46.95], [-5.24, 3.73, 46.32], [-8.52, 0.55, 46.18], [-3.15, 2.29, 46.28], [-9.81, 4.53, 45.64], [-3.88, 5.02, 45.44], [-5.79, 2.27, 44.94], [-7.79, 1.79, 44.74], [-4.4, 1.01, 44.09], [-9.05, 3.3, 44.16], [-6.5, 5.03, 44.12], [-9.79, 0.51, 43.47], [-3.85, 3.26, 42.74], [-9.23, 3.75, 42.12], [-4.59, 0.56, 42.05], [-7.13, 2.29, 42.09], [-5.85, 4.53, 41.47], [-7.84, 5.02, 41.28], [-9.75, 2.27, 40.78], [-3.83, 1.79, 40.58], [-8.36, 1.01, 39.92], [-5.09, 3.3, 40.0], [-2.54, 5.03, 39.96], [-5.83, 0.51, 39.31], [-7.81, 3.26, 38.58], [-5.27, 3.75, 37.96], [-8.55, 0.56, 37.88], [-3.17, 2.29, 37.93], [-9.81, 4.53, 37.31], [-3.88, 5.02, 37.11], [-5.79, 2.27, 36.61], [-7.78, 1.79, 36.43], [-4.42, 0.99, 35.75], [-9.06, 3.3, 35.86], [-6.51, 5.03, 35.8], [-9.79, 0.54, 35.11], [-3.85, 3.26, 34.45], [-9.28, 3.74, 33.85], [-4.59, 0.55, 33.7], [-7.16, 2.27, 33.82], [-5.8, 4.48, 33.04], [-7.86, 4.93, 33.0], [-9.75, 2.46, 32.31], [-3.86, 1.8, 32.26], [-8.34, 0.99, 31.87], [-4.98, 3.29, 31.72], [-2.48, 5.27, 31.32], [-6.04, 0.58, 30.99], [-11.47, 3.41, 51.16], [-1.28, 3.79, 50.23], [-12.6, 0.63, 50.35], [-15.08, 2.73, 51.03], [-13.71, 4.6, 49.84], [-15.73, 5.3, 49.76], [-9.65, 2.19, 49.14], [-11.74, 1.8, 49.05], [-0.38, 1.0, 48.18], [-12.99, 3.32, 48.41], [-10.41, 5.04, 48.23], [-13.72, 0.53, 47.61], [-15.71, 3.28, 46.95], [-13.16, 3.73, 46.32], [-0.6, 0.55, 46.18], [-11.07, 2.29, 46.28], [-1.89, 4.53, 45.64], [-11.8, 5.02, 45.44], [-13.71, 2.27, 44.94], [-15.71, 1.79, 44.74], [-12.32, 1.01, 44.09], [-1.13, 3.3, 44.16], [-14.42, 5.03, 44.12], [-1.87, 0.51, 43.47], [-11.77, 3.26, 42.74], [-1.31, 3.75, 42.12], [-12.51, 0.56, 42.05], [-15.05, 2.29, 42.09], [-13.77, 4.53, 41.47], [-15.76, 5.02, 41.28], [-1.83, 2.27, 40.78], [-11.75, 1.79, 40.58], [-0.44, 1.01, 39.92], [-13.01, 3.3, 40.0], [-10.46, 5.03, 39.96], [-13.75, 0.51, 39.31], [-15.73, 3.26, 38.58], [-13.19, 3.75, 37.96], [-0.63, 0.56, 37.88], [-11.09, 2.29, 37.93], [-1.89, 4.53, 37.31], [-11.8, 5.02, 37.11], [-13.71, 2.27, 36.61], [-15.7, 1.79, 36.43], [-12.34, 1.0, 35.75], [-1.14, 3.3, 35.86], [-14.43, 5.03, 35.79], [-1.88, 0.53, 35.11], [-11.77, 3.26, 34.46], [-1.36, 3.75, 33.84], [-12.51, 0.55, 33.7], [-15.08, 2.28, 33.82], [-13.72, 4.5, 33.04], [-15.79, 4.94, 32.97], [-1.83, 2.47, 32.3], [-11.78, 1.81, 32.27], [-0.42, 1.01, 31.85], [-12.89, 3.31, 31.72], [-10.39, 5.26, 31.35], [-13.95, 0.63, 31.0]], "largest_force_eV_per_A": 0.04}, "run_times": ["structure search with the learned potential PET-MAD and D3 (240 atoms): 356 s on 16 vCPUs (AMD EPYC).", "r²SCAN+rVV10 potentials and edges of a bulk crystal in our DFT code, 2 runs (6 to 12 atoms): 5 to 7 s each on 16 vCPUs (AMD EPYC).", "HSE06 band edges of a bulk crystal in our DFT code, 2 runs (6 to 12 atoms): 10 to 12 s each on 16 vCPUs (AMD EPYC).", "r²SCAN+rVV10 relaxation of a slab in our DFT code, 3 runs (120 to 240 atoms): 116 to 961 s each on 16 vCPUs (Intel Xeon).", "r²SCAN+rVV10 single point of a slab in our DFT code, 3 runs (120 to 240 atoms): 50 to 442 s each on 16 vCPUs (Intel Xeon)."]}